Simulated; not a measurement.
{"material": "amorphous Si₈₅Y₁₅ oxide", "family": "silicate, aluminate and oxynitride glasses", "design": {"Al": 0, "Mg": 0, "Sr": 0, "La": 0, "Y": 15, "Sc": 0, "Ta": 0, "Ti": 0, "nitrogen": 0}, "nominal_atomic_percent": {"Si": 29.06, "Y": 5.13, "O": 65.81}, "method": "One small cell of this glass, which a learned potential quenched from the melt. r²SCAN in the DFT code relaxed the atoms without spin, in a cell whose volume the potential had set, and HSE06 was run on the result. A gap lies between a cell's highest filled and lowest empty levels at Γ, so tail and defect states count. The formation energy is from the elements' crystals and O₂ and N₂ molecules, with no correction. The quench is many orders of magnitude faster than any real melt's, and the glass has no hydrogen or pores, so a deposited film may be denser or lighter. This composition may crystallise or unmix when it is really melted.", "check_against_measurements": "None of these values has been checked against measurements.", "atoms_in_the_cell": {"O": 52, "Si": 23, "Y": 4}, "shows_crystalline_order": false, "formation_energy_ev_per_atom": -3.036, "r2scan_gap_ev": 5.112, "hse06_gap_ev": 6.22, "relaxation": {"converged": true, "steps": 7, "energy_change_ev": -0.109, "largest_force_left_ev_per_angstrom": 0.055}, "structure_from_the_learned_potential": {"cubic_cell_side_angstrom": 10.617, "positions_angstrom": {"O": [[7.95, 2.217, 3.636], [6.028, 5.534, 4.072], [1.731, 3.349, 6.851], [10.532, 3.865, 8.817], [5.824, 0.91, 4.652], [3.421, 6.459, 10.24], [8.943, 8.71, 0.092], [0.757, 3.351, 2.733], [3.096, 0.838, 4.443], [4.768, 0.759, 9.613], [9.242, 6.233, 1.843], [9.664, 8.308, 3.539], [8.032, 3.27, 8.339], [7.505, 7.709, 8.727], [6.641, 9.176, 6.815], [0.993, 8.695, 0.779], [0.248, 7.851, 9.069], [4.16, 2.551, 6.091], [7.18, 6.77, 6.25], [0.967, 9.662, 7.375], [2.051, 5.224, 1.506], [1.357, 7.135, 6.829], [4.574, 8.893, 8.575], [2.292, 0.811, 8.908], [9.746, 3.479, 6.34], [3.682, 3.015, 8.637], [9.683, 0.126, 2.249], [4.368, 10.491, 6.526], [3.09, 2.156, 0.517], [0.52, 6.089, 3.587], [6.32, 9.383, 10.451], [4.689, 5.657, 1.828], [9.115, 2.618, 0.135], [8.575, 5.091, 10.201], [7.11, 4.634, 1.815], [8.647, 5.948, 4.345], [2.569, 8.729, 4.576], [2.999, 7.602, 2.025], [9.34, 8.21, 6.898], [10.607, 10.413, 9.673], [3.601, 9.408, 0.272], [7.054, 6.978, 0.581], [2.637, 4.692, 3.968], [2.366, 10.24, 2.408], [4.301, 7.738, 6.429], [7.278, 4.238, 5.952], [8.374, 10.385, 4.531], [7.734, 1.677, 6.247], [0.517, 10.404, 4.352], [4.992, 3.278, 2.843], [0.086, 1.487, 7.662], [3.568, 5.132, 6.967]], "Si": [[7.727, 7.98, 7.149], [0.268, 3.079, 7.425], [9.06, 3.668, 9.558], [5.693, 4.697, 2.672], [3.333, 6.209, 1.19], [5.014, 9.081, 6.967], [3.333, 3.534, 7.126], [4.84, 9.801, 9.933], [8.178, 3.154, 6.719], [3.436, 1.74, 9.632], [0.271, 8.177, 7.451], [2.479, 8.994, 1.355], [7.985, 5.703, 0.953], [9.629, 6.714, 3.336], [7.27, 5.614, 5.135], [7.468, 1.143, 4.716], [4.423, 1.077, 5.453], [7.461, 8.232, 10.256], [10.476, 8.913, 10.27], [1.386, 4.838, 2.956], [2.095, 10.131, 4.045], [9.694, 9.957, 3.638], [0.861, 0.306, 8.407]], "Y": [[9.472, 2.23, 2.16], [2.8, 6.674, 5.077], [3.194, 6.883, 8.228], [3.067, 2.496, 2.595]]}}, "structure_relaxed_by_dft": {"cubic_cell_side_angstrom": 10.617, "positions_angstrom": {"O": [[7.96, 2.192, 3.611], [6.088, 5.559, 4.064], [1.746, 3.273, 6.843], [10.554, 3.908, 8.772], [5.833, 0.89, 4.646], [3.411, 6.435, 10.27], [8.895, 8.778, 0.141], [0.76, 3.356, 2.774], [3.112, 0.837, 4.401], [4.757, 0.734, 9.606], [9.246, 6.268, 1.825], [9.705, 8.33, 3.532], [8.065, 3.313, 8.309], [7.557, 7.756, 8.726], [6.606, 9.16, 6.816], [0.957, 8.655, 0.767], [0.123, 7.871, 9.071], [4.173, 2.502, 6.099], [7.185, 6.764, 6.265], [0.936, 9.671, 7.394], [2.145, 5.12, 1.554], [1.334, 7.135, 6.884], [4.53, 8.872, 8.571], [2.283, 0.819, 8.886], [9.766, 3.449, 6.301], [3.694, 3.003, 8.644], [9.722, 0.138, 2.276], [4.33, 10.444, 6.496], [3.087, 2.124, 0.507], [0.551, 6.121, 3.548], [6.267, 9.356, 10.457], [4.73, 5.737, 1.865], [9.165, 2.638, 0.087], [8.605, 5.119, 10.18], [7.133, 4.663, 1.796], [8.696, 5.968, 4.351], [2.56, 8.743, 4.608], [2.942, 7.579, 2.033], [9.329, 8.238, 6.843], [10.613, 10.432, 9.711], [3.55, 9.406, 0.27], [7.053, 6.982, 0.554], [2.63, 4.727, 4.032], [2.305, 10.19, 2.415], [4.298, 7.688, 6.442], [7.313, 4.234, 5.911], [8.38, 10.379, 4.549], [7.729, 1.685, 6.235], [0.523, 10.419, 4.401], [5.016, 3.333, 2.832], [0.029, 1.495, 7.707], [3.562, 5.082, 6.971]], "Si": [[7.729, 7.999, 7.136], [0.266, 3.068, 7.411], [9.092, 3.697, 9.533], [5.732, 4.746, 2.667], [3.337, 6.197, 1.22], [4.985, 9.048, 6.969], [3.337, 3.483, 7.124], [4.797, 9.778, 9.929], [8.201, 3.153, 6.7], [3.435, 1.721, 9.621], [0.237, 8.194, 7.465], [2.433, 8.966, 1.355], [7.999, 5.723, 0.925], [9.657, 6.74, 3.317], [7.317, 5.627, 5.128], [7.479, 1.143, 4.708], [4.431, 1.043, 5.438], [7.446, 8.252, 10.261], [10.427, 8.936, 10.284], [1.402, 4.824, 2.994], [2.087, 10.131, 4.05], [9.707, 9.976, 3.665], [0.831, 0.316, 8.422]], "Y": [[9.479, 2.23, 2.124], [2.755, 6.701, 5.101], [3.2, 6.796, 8.256], [3.106, 2.552, 2.559]]}}, "run_times": ["a learned potential's quench at 7 K/ps in LAMMPS, 4 melts to a run, 4 runs (398 to 400 atoms): 2,795 to 5,536 s each on 4 vCPUs (AMD EPYC, Intel Xeon).", "a learned potential's quench of 6 small cells in LAMMPS (79 atoms): 281 s on 4 vCPUs (AMD EPYC).", "r²SCAN relaxation, 6 runs (79 atoms): 19 to 45 s each on 16 vCPUs (AMD EPYC).", "r²SCAN single point, 6 runs (79 atoms): 5 to 10 s each on 16 vCPUs (AMD EPYC, Intel Xeon).", "HSE06 single point, 6 runs (79 atoms): 10 to 21 s each on 16 vCPUs (AMD EPYC, Intel Xeon)."]}